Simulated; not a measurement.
{"series": "Substitutes for Ta, and its vacancy, at the 1/2⟨111⟩ screw dislocation in Ta", "what_changes": "the defect", "about": "These values are gathered from the members' own records, and the series may have further members that aren't given here. A pair of members is compared in the methods that have both. The methods disagree on it if two put it in opposite orders, each by more than any stated margin, and it's otherwise too close to tell if one is within that margin. Signs are counted likewise. A percentage is null where the mean size is within the margin. Agreement between methods doesn't show that they're right.", "quantities": [{"quantity": "the binding energy at the best place found, in eV (positive for attraction)", "methods_and_checks": ["Plane-wave PAW DFT, on periodic arrays of dislocations 1 to 4 nm apart. PBEsol relaxed the structures, or RPBE those of Fe, Co and Ni, and the other methods are single points. This kind of calculation narrowly missed its check against measurements. r²SCAN gave 9 of 13 bindings within a factor of 1.5 (median error 18%), while H in Al, N in Fe, O in Ta and Ag in Al were 36 to 70% too weak. Differences between like cases had 13 of 16 signs right, but a median error of 53%, where 50% was allowed. That covers only the hosts Al, Fe, Ni, Cu, Ag, Ta and W."], "members": [{"member": "vacancy", "PBEsol": 0.56, "r²SCAN": 0.53, "RPBE": 0.5}, {"member": "Mg", "r²SCAN": 0.14, "RPBE": 0.14}, {"member": "Al", "PBEsol": 0.25, "r²SCAN": 0.27, "RPBE": 0.27}, {"member": "Si", "PBEsol": 0.5, "r²SCAN": 0.52, "RPBE": 0.51}, {"member": "P", "PBEsol": 0.87, "r²SCAN": 0.9, "RPBE": 0.89}, {"member": "S", "PBEsol": 0.99, "r²SCAN": 1.03, "RPBE": 0.87}, {"member": "Ar", "PBEsol": 0.57, "r²SCAN": 0.54, "RPBE": 0.58}, {"member": "Sc", "PBEsol": 0.28, "r²SCAN": 0.24, "RPBE": 0.23}, {"member": "Ti", "PBEsol": 0.17, "r²SCAN": 0.16, "RPBE": 0.15}, {"member": "V", "PBEsol": 0.08, "r²SCAN": 0.06, "RPBE": 0.08}, {"member": "Cr", "PBEsol": 0.04, "r²SCAN": 0.03, "RPBE": 0.04}, {"member": "Mn", "PBEsol": 0.03, "r²SCAN": 0.04, "RPBE": 0.04}, {"member": "Fe", "note": "Its record lists doubts.", "PBEsol": 0.01, "r²SCAN": 0.08, "RPBE": 0.02}, {"member": "Co", "PBEsol": 0.06, "r²SCAN": 0.09, "RPBE": 0.06}, {"member": "Ni", "PBEsol": 0.15, "r²SCAN": 0.16, "RPBE": 0.15}, {"member": "Cu", "PBEsol": 0.25, "r²SCAN": 0.27, "RPBE": 0.25}, {"member": "Zn", "PBEsol": 0.28, "r²SCAN": 0.3, "RPBE": 0.28}, {"member": "Ga", "PBEsol": 0.32, "r²SCAN": 0.35, "RPBE": 0.33}, {"member": "Ge", "PBEsol": 0.44, "r²SCAN": 0.46, "RPBE": 0.44}, {"member": "Y", "PBEsol": 0.42, "r²SCAN": 0.39, "RPBE": 0.36}, {"member": "Zr", "PBEsol": 0.24, "r²SCAN": 0.23, "RPBE": 0.2}, {"member": "Nb", "note": "Its record lists doubts.", "PBEsol": 0.02, "r²SCAN": 0.02, "RPBE": 0.01}, {"member": "Mo", "note": "Its record lists doubts.", "PBEsol": 0.0, "r²SCAN": 0.0, "RPBE": 0.0}, {"member": "Ru", "note": "Its record lists doubts.", "PBEsol": -0.04, "r²SCAN": -0.03, "RPBE": -0.02}, {"member": "Rh", "note": "Its record lists doubts.", "PBEsol": -0.06, "r²SCAN": -0.05, "RPBE": -0.03}, {"member": "Pd", "note": "Its record lists doubts.", "PBEsol": -0.07, "r²SCAN": -0.06, "RPBE": -0.04}, {"member": "Ag", "note": "Its record lists doubts.", "PBEsol": -0.01, "r²SCAN": 0.0, "RPBE": 0.02}, {"member": "In", "PBEsol": 0.04, "r²SCAN": 0.04, "RPBE": 0.06}, {"member": "Sn", "note": "Its record lists doubts.", "RPBE": 0.14}, {"member": "Sb", "note": "Its record lists doubts.", "RPBE": 0.24}, {"member": "Hf", "PBEsol": 0.2, "r²SCAN": 0.17, "RPBE": 0.16}, {"member": "W", "note": "Its record lists doubts.", "PBEsol": -0.01, "r²SCAN": -0.01, "RPBE": 0.0}, {"member": "Re", "note": "Its record lists doubts.", "PBEsol": -0.04, "r²SCAN": -0.03, "RPBE": -0.02}, {"member": "Os", "note": "Its record lists doubts.", "PBEsol": -0.06, "r²SCAN": -0.05, "RPBE": -0.03}, {"member": "Ir", "note": "Its record lists doubts.", "PBEsol": -0.08, "r²SCAN": -0.07, "RPBE": -0.05}, {"member": "Au", "note": "Its record lists doubts.", "PBEsol": -0.1, "r²SCAN": -0.09, "RPBE": -0.05}, {"member": "Bi", "note": "Its record lists doubts.", "PBEsol": 0.1, "r²SCAN": 0.1}]}]}